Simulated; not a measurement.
{"property": "nucleation of a metal on a surface: a small cluster, flat against heaped", "metal": "Mg", "atoms": 4, "substrate": "monolayer WSe₂", "series": ["Mg clusters on monolayer WSe₂, by the number of atoms", "Clusters of 4 atoms on monolayer WSe₂, by the metal", "Clusters of 4 Mg atoms, by the substrate"], "slab": "It's one free-standing layer. Its cell has 48 atoms.", "method": "Plane-wave PAW DFT, with a dipole correction, a 2×2 k-mesh and 0.03 eV of Gaussian smearing, from which the energies are extrapolated to none. r²SCAN+rVV10 (cutoff 450 eV) chose the structures. PBEsol (420 eV) and rev-vdW-DF2 (420 eV) relaxed those again wherever they give a value, with no wider search. Each of these has its own lattice constant. HSE06+D3(BJ) (420 eV) gives single points on r²SCAN+rVV10's structures. In the DFT code each final energy had a search for lower electronic states with collinear spins, which doesn't try every magnetic order. There is no spin–orbit, zero-point or thermal term, and no vibrations were calculated. The free atom is in each method's lowest state, which needn't be the real atom's.", "search": "The learned potentials PET-MAD-S v1.6.0 and PET-OMat-S v1.0.0 (with D3) and a third one relaxed 450 random, grown and altered starts, and any that split or came within 4.3 Å of its periodic image was dropped. r²SCAN+rVV10 at 450 eV on a 1×1 k-mesh shifted off Γ began to relax 21 of their low structures, and went on with 8, of which 4 had the full settings. A potential also chose some of the relaxations' steps, but every structure here ends on DFT's own forces (at most 0.06 eV/Å, or 0.08 in the other relaxed methods).", "definitions": "A cluster is heaped if an atom sits on top of others, or stands over 1.2 Å above one and clearly further from the slab, so an upright one counts. Any other is called flat, and can be tilted, puckered or even three-dimensional. Either may be a saddle. One under which a bond of the slab has parted counts apart, as reacted. Reactions, alloying and defects weren't searched for. But for their difference, the energies are of the lower of flat and heaped, and a positive binding is a gain.", "known_errors": "This method missed our own marks against measurements. In r²SCAN+rVV10, dimers' binding on metals had a median error of 47% (0.09 eV; always guessing the measured median gives 34%), too strong in 6 of 14, with the right sign in 10 of 11 changes over 0.1 eV. Lone atoms' binding, nearly all on metals, had a median error of 26% (0.53 eV; always guessing the measured median gives 15%), too strong in 21 of 26, with the right sign in 48 of 62 changes over 0.1 eV. Whether the flat cluster of six is the lower gave the observed wetting in 50 of 59 pairs, and wrongly said 'wets' in 9 and 'does not wet' in 0, while guessing that metals alone are wetted gets 50. No nitride, silica or passivated face was among these. A search of twice the effort from another seed, on 25 random pairs of this sort, ended over 0.1 eV lower for 8 of 129 structures and as much higher for 1 (by at most 1.2 eV, or 11% of that one's binding against free atoms). It found 6 forms that the first hadn't, and missed 3. With a denser mesh (and a metal one layer thicker) or a wider sheet, the binding per atom of 12 clusters of four against free atoms moved by at most 0.09 eV (2%). Heaped less flat moved by at most 0.11 eV (10% of its mean size), but for one case whose new search missed the lowest heap, by 2.0 eV.", "doubts": ["Some of these results are doubtful; see the notes after them."], "energies_eV": {"heaped less flat, for the whole cluster (positive if flat is lower)": {"r²SCAN+rVV10": -0.02, "PBEsol": 0.03, "rev-vdW-DF2": 0.08, "HSE06+D3(BJ)": 0.13}, "binding per atom, against lone adatoms": {"r²SCAN+rVV10": 0.39, "PBEsol": 0.38, "rev-vdW-DF2": 0.24}, "binding of the last atom, against a lone adatom": {"r²SCAN+rVV10": 0.49, "PBEsol": 0.46, "rev-vdW-DF2": 0.3}, "energy per atom over the bulk metal": {"r²SCAN+rVV10": 1.16, "PBEsol": 1.03, "rev-vdW-DF2": 0.87}, "binding per atom, against free atoms": {"r²SCAN+rVV10": 0.65, "PBEsol": 0.68, "rev-vdW-DF2": 0.51, "HSE06+D3(BJ)": 0.77}, "binding against two clusters, of 2 and 2 atoms": {"r²SCAN+rVV10": 0.84, "PBEsol": 0.81, "rev-vdW-DF2": 0.54, "HSE06+D3(BJ)": 0.81}}, "agreement_on_the_sign": {"heaped less flat, for the whole cluster (positive if flat is lower)": "too close to tell, as a value is within 0.05 eV of zero", "binding per atom, against lone adatoms": "all 4 methods agree"}, "structures_in_r²SCAN+rVV10": {"surface_cell_ang": [[13.2, 0.0], [6.6, 11.43]], "flat": {"shape": "planar", "raised_atoms": 0, "distances_between_neighbours_ang": [3.1, 3.11, 3.11, 3.21, 3.22], "each_atom's_nearest_in_the_slab_ang": ["Se 2.98, Se 2.98, Se 3.04", "Se 2.98, Se 3.11, Se 3.26", "Se 2.98, Se 2.98, Se 3.18", "Se 2.99, Se 3.11, Se 3.26"], "heights_over_the_clean_slab's_highest_atom_but_H_ang": [2.34, 2.48, 2.38, 2.48], "largest_move_of_a_slab_atom_but_H_ang": 0.04, "bader_charge_e": 1.92, "atoms'_Hirshfeld_moments_muB": [0.0, 0.0, 0.0, 0.0], "moment_of_the_cell_muB": 0.0, "highest_filled_and_lowest_empty_level_on_the_mesh_from_the_vacuum_eV": [-3.72, -3.25], "binding_within_the_cluster_lifted_off_and_frozen_eV": 0.89, "binding_of_that_frozen_cluster_to_the_slab_eV": 1.71, "distance_to_its_periodic_image_ang": 8.9, "atoms_from_its_middle_ang": ["Mg 2.36 -1.36 -0.08", "Mg 0.81 1.33 0.06", "Mg -2.41 1.39 -0.04", "Mg -0.75 -1.36 0.06"], "nearest_slab_atoms_ang": ["Se 2.32 -3.24 -2.40", "Se -2.64 -0.40 -2.41", "Se 3.96 -0.39 -2.40", "Se -0.98 2.49 -2.41", "Se 0.65 -0.37 -2.39", "Se 2.30 2.49 -2.41", "Se -1.00 -3.23 -2.41", "Se -4.27 2.47 -2.38"]}, "heaped": {"shape": "three-dimensional", "raised_atoms": 1, "distances_between_neighbours_ang": [3.05, 3.05, 3.05, 3.13, 3.13, 3.14], "each_atom's_nearest_in_the_slab_ang": ["Se 4.85", "Se 3.01, Se 3.11, Se 3.12", "Se 3.00, Se 3.11, Se 3.11", "Se 3.00, Se 3.09, Se 3.10"], "heights_over_the_clean_slab's_highest_atom_but_H_ang": [4.88, 2.44, 2.43, 2.42], "largest_move_of_a_slab_atom_but_H_ang": 0.03, "bader_charge_e": 1.49, "atoms'_Hirshfeld_moments_muB": [0.0, 0.0, 0.0, 0.0], "moment_of_the_cell_muB": 0.0, "highest_filled_and_lowest_empty_level_on_the_mesh_from_the_vacuum_eV": [-3.99, -3.39], "binding_within_the_cluster_lifted_off_and_frozen_eV": 1.75, "binding_of_that_frozen_cluster_to_the_slab_eV": 0.87, "distance_to_its_periodic_image_ang": 10.1, "atoms_from_its_middle_ang": ["Mg 0.01 0.00 1.84", "Mg -1.57 -0.91 -0.61", "Mg -0.01 1.81 -0.61", "Mg 1.57 -0.90 -0.62"], "nearest_slab_atoms_ang": ["Se -0.01 0.00 -3.01", "Se 3.30 -0.01 -3.03", "Se 1.65 -2.85 -3.03", "Se -1.65 2.87 -3.03", "Se -1.67 -2.85 -3.03", "Se 1.63 2.87 -3.03", "Se -3.31 -0.01 -3.03"]}}, "states_in_HSE06+D3(BJ)": {"flat": {"moment_of_the_cell_muB": 0.0, "highest_filled_and_lowest_empty_level_on_the_mesh_from_the_vacuum_eV": [-3.75, -3.05]}, "heaped": {"moment_of_the_cell_muB": 0.0, "highest_filled_and_lowest_empty_level_on_the_mesh_from_the_vacuum_eV": [-4.07, -3.22]}, "clean slab": {"band_edges_from_the_vacuum_on_a_3x3_mesh_through_Gamma_eV": [-5.48, -3.44]}, "D3's_part_of_heaped_less_flat_which_can_jump_with_coordination_eV": 0.26}, "lone_adatom": {"binding_against_the_free_atom_eV": {"r²SCAN+rVV10": 0.26, "PBEsol": 0.3, "rev-vdW-DF2": 0.26}, "in_r²SCAN+rVV10": {"each_atom's_nearest_in_the_slab_ang": ["Se 3.09, Se 3.09, Se 3.09"], "heights_over_the_clean_slab's_highest_atom_but_H_ang": [2.44], "largest_move_of_a_slab_atom_but_H_ang": 0.02, "bader_charge_e": 0.48, "atoms'_Hirshfeld_moments_muB": [0.0], "moment_of_the_cell_muB": 0.0, "highest_filled_and_lowest_empty_level_on_the_mesh_from_the_vacuum_eV": [-4.45, -3.4]}}, "free_atom's_unpaired_electrons": {"r²SCAN+rVV10": 0.0, "PBEsol": 0.0, "rev-vdW-DF2": 0.0, "HSE06+D3(BJ)": 0.0}, "bulk_metal_cohesive_energy_eV": {"r²SCAN+rVV10": 1.82, "PBEsol": 1.72, "rev-vdW-DF2": 1.37}, "clean_slab_in_r²SCAN+rVV10": {"band_edges_from_the_vacuum_on_a_3x3_mesh_through_Gamma_eV": [-5.35, -3.64]}, "other_runs": "Those of the lone adatom, the clean slab and the other references are in this pair's record of two atoms, and each smaller cluster's in its own.", "notes_on_the_results": {"doubts": ["The program questioned the state or energy of the lone adatom in HSE06+D3(BJ) (dispersion_reference_change), the heaped cluster of 3 in r²SCAN+rVV10 (density_in_vacuum), the heaped cluster of 3 in PBEsol (density_in_vacuum) and the heaped cluster of 3 in rev-vdW-DF2 (density_in_vacuum)."]}, "run_times": ["relaxations with a learned potential, and not DFT, 5 runs (52 atoms): 1 to 10 s each on one shared H100.", "search for a cluster's structures on the learned potential PET-MAD-S v1.6.0 (52 atoms): 264 s on 8 vCPUs (AMD EPYC).", "search for a cluster's structures on the learned potential PET-OMat-S v1.0.0 (52 atoms): 131 s on 8 vCPUs (Intel Xeon).", "r²SCAN+rVV10 points of a first look at a cluster, in the DFT code, 7 runs (52 atoms): 119 to 262 s each on 8 vCPUs (AMD EPYC, AMD EPYC 9755, Intel Xeon).", "r²SCAN+rVV10 points of a first look at a cluster (first steps chosen on PET-MAD-S v1.6.0, corrected to them), in the DFT code, 4 runs (52 atoms): 133 to 475 s each on 8 vCPUs (AMD EPYC, AMD EPYC 9755, Intel Xeon).", "r²SCAN+rVV10 points of a first look at a cluster (first steps chosen on PET-OMat-S v1.0.0, corrected to them), in the DFT code, 10 runs (52 atoms): 152 to 597 s each on 8 vCPUs (AMD EPYC, AMD EPYC 9755, Intel Xeon).", "r²SCAN+rVV10 points that relax a cluster (first steps chosen on PET-MAD-S v1.6.0, corrected to them), in the DFT code (52 atoms): 86 s on 8 vCPUs (AMD EPYC).", "r²SCAN+rVV10 points that relax a cluster (first steps chosen on PET-OMat-S v1.0.0, corrected to them), in the DFT code, 2 runs (52 atoms): 222 to 257 s each on 8 vCPUs (AMD EPYC, Intel Xeon).", "r²SCAN+rVV10 points that relax a cluster, in the DFT code, 5 runs (52 atoms): 40 to 137 s each on 8 vCPUs (AMD EPYC, Intel Xeon).", "r²SCAN+rVV10 points that relax a cluster, with the search for lower states (first steps chosen on PET-MAD-S v1.6.0, corrected to them), in the DFT code (52 atoms): 533 s on 16 vCPUs (Intel Xeon).", "r²SCAN+rVV10 points that relax a cluster, with the search for lower states, in the DFT code, 2 runs (52 atoms): 450 to 503 s each on 16 vCPUs (AMD EPYC, Intel Xeon).", "r²SCAN+rVV10 points that relax a cluster, with the search for lower states (first steps chosen on PET-OMat-S v1.0.0, corrected to them), in the DFT code (52 atoms): 515 s on 16 vCPUs (AMD EPYC).", "PBEsol points that relax a cluster, with the search for lower states (first steps chosen on PET-MAD-S v1.6.0, corrected to them), in the DFT code (52 atoms): 121 s on 16 vCPUs (AMD EPYC).", "rev-vdW-DF2 points that relax a cluster, with the search for lower states (first steps chosen on PET-MAD-S v1.6.0, corrected to them), in the DFT code (52 atoms): 521 s on 16 vCPUs (Intel Xeon).", "HSE06+D3(BJ) single point of a cluster on its slab, with the search for lower states, in the DFT code, 2 runs (52 atoms): 1,032 to 1,090 s each on 32 vCPUs (AMD EPYC, Intel Xeon).", "r²SCAN+rVV10 single points of a cluster lifted off its slab, with the search for lower states, in the DFT code, 2 runs (4 atoms): 61 to 99 s each on 8 vCPUs (AMD EPYC, Intel Xeon).", "PBEsol points that relax a cluster, with the search for lower states, in the DFT code (52 atoms): 214 s on 16 vCPUs (Intel Xeon).", "rev-vdW-DF2 points that relax a cluster, with the search for lower states, in the DFT code (52 atoms): 440 s on 16 vCPUs (Intel Xeon)."]}